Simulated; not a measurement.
{"formula": "LaBiO3", "space_group": "P2_1/m", "property": "orbital make-up of the electronic states", "method": {"name": "r²SCAN, with Löwdin's projections of the states", "program": "our DFT code", "known_error": "In our tests on 61 crystals, our DFT code and VASP agreed within 0.05 eV on a centre and 1 point on a share nine times in ten, but another choice of orbitals often changes a share by 10 to 60% of itself, and typically moves a centre by 0.1 eV, or by 0.3 for an early metal's d and 0.7 for a metal's p."}, "notes": ["Our DFT code projects the states on free atoms' orbitals, made orthogonal by Löwdin's method, and our own script averages over energy, so counts and shares are approximate.", "A shell's centre is the mean energy of the middle 80% of its filled states, over all its element's atoms, and its marks are the means around their 10% and 90% points. Its count includes its share of the bonds, so a formally empty shell has one too.", "What a shell has below the lowest energy that is counted, as in the 2s bands of N, O and F, is left out, so its count can be short.", "Energies are from the valence-band top, and states are counted down to −12 eV, or −17 for Bi 6s. A shell may have gaps between its marks, so its centre is a mean and needn't be a level. Weight in a distant band can pull a mark far out, and the centre too.", "The shares of the highest filled and the lowest empty state are means over any states that are degenerate with them. Those within 0.3 eV can differ, since a flatter band nearby can outweigh that state.", "The rest of the states lies in shells that aren't named, such as most elements' outer s, or in no orbital, as between the atoms. Most metals' empty p shells aren't projected on, so their neighbours' counts and shares take in part of that weight.", "The d shell of La is wide enough to take in part of the neighbours' states, so its weight in the filled states can be too high.", "The f shell of La is empty in the free atom, so its count is mixed in from other states, and its weight in the filled states depends much on the projection.", "r²SCAN puts the empty f levels of La too low, so their share of the lowest empty states can be too high.", "These states are calculated without spin–orbit coupling, which would split Bi 6p.", "The remaining notes are on the crystal's structure and ground state.", "With spin–orbit coupling a gap in r²SCAN is usually too narrow, so it needn't be nearer the real one than the gap without."], "structure": {"cell": {"a": 3.901, "b": 6.038, "c": 7.338, "beta": 97.25}, "sites": [["La", "2e", 0.1974, 0.25, 0.3704], ["Bi", "2e", 0.5435, 0.25, 0.8501], ["O", "2e", 0.2163, 0.25, 0.0473], ["O", "4f", 0.2884, 0.0096, 0.6563]], "relaxed_in": "r²SCAN", "starting_structure": "a guess, made by putting other elements into another crystal's structure, and relaxing or resizing it with learned potentials"}, "values": {"filled_shells": {"La 5d": {"electrons_per_atom": 1.2, "centre_eV": -2.75, "lower_mark_eV": -4.7, "upper_mark_eV": -1.4}, "La 4f": {"electrons_per_atom": 0.2, "centre_eV": -1.8, "lower_mark_eV": -3.4, "upper_mark_eV": -0.7}, "Bi 6s": {"electrons_per_atom": 1.6, "centre_eV": -8.26, "lower_mark_eV": -9.5, "upper_mark_eV": -0.9}, "Bi 6p": {"electrons_per_atom": 1.5, "centre_eV": -3.26, "lower_mark_eV": -4.1, "upper_mark_eV": -1.4}, "O 2p": {"electrons_per_atom": 4.9, "centre_eV": -2.11, "lower_mark_eV": -3.8, "upper_mark_eV": -0.8}}, "shares_within_0.3_eV_of_the_valence_band_top_percent": {"O 2p": 76, "Bi 6s": 13, "Bi 6p": 5, "La 5d": 2, "La 4f": 1, "the rest": 3}, "shares_within_0.3_eV_of_the_conduction_band_bottom_percent": {"Bi 6p": 46, "La 5d": 17, "O 2p": 17, "La 4f": 8, "Bi 6s": 1, "the rest": 12}, "shares_of_the_highest_filled_state_percent": {"O 2p": 76, "Bi 6s": 12, "Bi 6p": 6, "La 5d": 2, "La 4f": 1, "the rest": 3}, "shares_of_the_lowest_empty_state_percent": {"La 5d": 43, "Bi 6p": 26, "O 2p": 16, "La 4f": 7, "Bi 6s": 1, "the rest": 7}}, "ground_state": {"method": "r²SCAN", "program": "our DFT code", "energy_above_hull_meV_per_atom": 79, "magnetic_order": "none"}, "notes_on_the_results": {"notes": ["The remaining notes are on the crystal's structure and ground state.", "Without spin–orbit coupling, a wide gap in r²SCAN of an oxide of Bi is typically within about 10% of the measured edge of absorption."]}, "run_times": {"this_property": ["Our DFT code, r²SCAN single point with density of states (10 atoms, 112 k-points, 1,008-point k-mesh for the density of states): 25 s on 16 vCPUs (AMD EPYC)."]}}